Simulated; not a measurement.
{"formula": "SrGe2P2", "space_group": "P4_2mc", "property": "orbital make-up of the electronic states", "method": {"name": "r²SCAN, with Löwdin's projections of the states", "program": "our DFT code", "known_error": "In our tests on 61 crystals, our DFT code and VASP agreed within 0.05 eV on a centre and 1 point on a share nine times in ten, but another choice of orbitals often changes a share by 10 to 60% of itself, and typically moves a centre by 0.1 eV, or by 0.3 for an early metal's d and 0.7 for a metal's p."}, "notes": ["Our DFT code projects the states on free atoms' orbitals, made orthogonal by Löwdin's method, and our own script averages over energy, so counts and shares are approximate.", "A shell's centre is the mean energy of the middle 80% of its filled states, over all its element's atoms, and its marks are the means around their 10% and 90% points. Its count includes its share of the bonds, so a formally empty shell has one too.", "Energies are from the valence-band top, and states are counted down to −17 eV. A shell may have gaps between its marks, so its centre is a mean and needn't be a level. Weight in a distant band can pull a mark far out, and the centre too.", "The shares of the highest filled and the lowest empty state are means over any states that are degenerate with them. Those within 0.3 eV can differ, since a flatter band nearby can outweigh that state.", "The rest of the states lies in shells that aren't named, such as most elements' outer s, or in no orbital, as between the atoms. Most metals' empty p shells aren't projected on, so their neighbours' counts and shares take in part of that weight.", "The empty d shell of Sr is projected on for the shares, and not for the counts.", "The d shell of Sr is wide enough to take in part of the neighbours' states, so its weight in the filled states can be too high."], "values": {"filled_shells": {"Ge 4s": {"electrons_per_atom": 1.3, "centre_eV": -9.51, "lower_mark_eV": -12.9, "upper_mark_eV": -4.6}, "Ge 4p": {"electrons_per_atom": 2.6, "centre_eV": null, "lower_mark_eV": null, "upper_mark_eV": -1.5}, "P 3p": {"electrons_per_atom": 4.1, "centre_eV": -2.74, "lower_mark_eV": -6.3, "upper_mark_eV": -1.0}}, "shares_within_0.3_eV_of_the_valence_band_top_percent": {"P 3p": 92, "Sr 4d": 4, "Ge 4p": 1, "the rest": 3}, "shares_within_0.3_eV_of_the_conduction_band_bottom_percent": {"Sr 4d": 30, "Ge 4s": 22, "Ge 4p": 20, "P 3p": 17, "the rest": 12}, "shares_of_the_highest_filled_state_percent": {"P 3p": 98, "Sr 4d": 1, "the rest": 1}, "shares_of_the_lowest_empty_state_percent": {"Sr 4d": 33, "Ge 4s": 25, "Ge 4p": 18, "P 3p": 14, "the rest": 10}}, "structure": {"cell": {"a": 7.532, "c": 8.321}, "sites": [["Sr", "2a", 0, 0, 0], ["Sr", "2c", 0, 0.5, 0.0297], ["Ge", "4e", 0.1655, 0.5, 0.6195], ["Ge", "4e", 0.3301, 0.5, 0.3674], ["P", "8f", 0.2302, 0.2433, 0.7603]], "relaxed_in": "r²SCAN", "starting_structure": "a guess, made by putting other elements into another crystal's structure, and relaxing or resizing it with learned potentials"}, "ground_state": {"method": "r²SCAN", "program": "our DFT code", "energy_above_hull_meV_per_atom": 21, "magnetic_order": "none"}, "notes_on_the_results": {"notes": ["Part of Ge 4p lies far down, among the s bands, which pull its lower mark down to −10.8 eV, and can pull its centre too, which comes out at −4.56 eV, so neither is given as a value.", "The remaining notes are on the crystal's structure and ground state.", "At its size, the gap in r²SCAN is typically 20 to 40% too narrow, by our tests, and can be under half the real one."]}, "run_times": {"this_property": ["Our DFT code, r²SCAN single point with density of states, 2 runs (20 atoms, 4×4×4 k-mesh, 448-point k-mesh for the density of states): 55 to 87 s each on 16 vCPUs (AMD EPYC).", "Of these, the runs added for the analysis of the shells (methods run: r²SCAN) used 15 vCPU-minutes.", "Of these, the runs added for the analysis of the band edges (methods run: r²SCAN) used 23 vCPU-minutes.", "A calculation may also rest on runs that weren't added for it."]}}